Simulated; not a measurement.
{"property": "wetting of a surface by a metal: the energies of its first pseudomorphic layers", "metal": "Nb", "substrate": "monolayer MoS₂", "series": ["Whole layers on monolayer MoS₂, by the metal", "Whole layers of Nb, by the substrate"], "slab": "It's one free-standing layer. Its cell has 3 atoms.", "method": "Plane-wave PAW DFT, with a dipole correction, a 15×15 k-mesh and 0.15 eV of Gaussian smearing, from which the energies are extrapolated to none. r²SCAN+rVV10 (cutoff 450 eV) chose the structures. PBEsol (420 eV) and rev-vdW-DF2 (420 eV) relaxed those again wherever they give a value, with no wider search. Each of these has its own lattice constant. In the DFT code each final energy had a search for lower electronic states with collinear spins, which doesn't try every magnetic order. There is no spin–orbit, zero-point or thermal term, and no vibrations were calculated. The free atom is in each method's lowest state, which needn't be the real atom's.", "search": "Each layer has one atom in the face's smallest cell. It was relaxed from several symmetric places on each of the lowest stacks so far. Each method then relaxed the best again from a shifted start with no symmetry, while the other places may be saddles. Structures in which the metal tears the sheet weren't searched for, and can lie lower. The face's smallest cell allows nothing with a longer period, such as a slightly denser or looser layer, a dislocation, a ripple, or an alloy or antiferromagnetic order within a layer, any of which could lie lower. The clean face is unreconstructed too, which favours wetting where the real one reconstructs.", "definitions": "A layer's energy is the best stack's with it less the best without it, for each atom, over the unstrained bulk metal. If the first is negative, a whole layer is lower than large islands on this bare surface, so the metal wets it in equilibrium. If it's positive, this pseudomorphic layer alone doesn't wet.", "known_errors": "This method missed our own mark against measurements. In r²SCAN+rVV10 the first layer's sign gave the observed growth in 29 of 35 pairs, and wrongly said 'wets' in 1 and 'does not wet' in 5, while guessing that metals alone are wetted gets 29. Most of the latter misses are cobalt's. Real growth needn't be in equilibrium, and no nitride or carbide was among those pairs. On twelve of their own faces, metals' layers, which should be zero, were within 0.04 eV of it (about 1% of their cohesive energies). The smallest cell can hold a layer that isn't stable. ", "doubts": ["Some of these results are doubtful; see the notes after them."], "layers'_energies_over_the_bulk_metal_eV": {"layer 1": {"r²SCAN+rVV10": 1.59, "PBEsol": 1.51, "rev-vdW-DF2": 1.6}, "layer 2": {"r²SCAN+rVV10": -0.02, "PBEsol": 0.01, "rev-vdW-DF2": -0.06}, "layer 3": {"r²SCAN+rVV10": 0.03, "PBEsol": 0.0, "rev-vdW-DF2": 0.03}}, "agreement_on_the_sign": {"layer 1": "all 3 methods agree", "layer 2": "too close to tell, as a value is within 0.04 eV of zero", "layer 3": "too close to tell, as a value is within 0.04 eV of zero"}, "first_layer's_change_of_the_surface_energy_J_per_m2": {"r²SCAN+rVV10": 2.93, "PBEsol": 2.83, "rev-vdW-DF2": 2.95}, "first_layer's_binding_against_free_atoms_eV": {"r²SCAN+rVV10": 5.17, "PBEsol": 6.2, "rev-vdW-DF2": 5.74}, "free_atom's_unpaired_electrons": {"r²SCAN+rVV10": 5.0, "PBEsol": 5.0, "rev-vdW-DF2": 5.0}, "bulk_metal_cohesive_energy_eV": {"r²SCAN+rVV10": 6.76, "PBEsol": 7.7, "rev-vdW-DF2": 7.34}, "in_r²SCAN+rVV10": {"surface_cell_ang": [[3.172, 0.0], [1.586, 2.747]], "bulk_metal": "bcc, with a = 3.294 Å", "principal_strains_of_the_layers_percent": {"against its own bcc (110)": [18.0, -3.7], "against fcc (111) at the same volume per atom": [8.1, 8.1]}, "clean_slab": {"highest_filled_and_lowest_empty_level_on_the_mesh_from_the_vacuum_eV": [-6.16, -4.39]}, "with 1 layer": {"neighbours_beneath_from_the_first_layer_up": ["3 S at 2.38 Å, and straight above Mo at a depth of 3.20 Å"], "top_layer's_other_places_over_this_one_eV": {"1 S at 2.43 Å, and straight above S at a depth of 2.43 Å": 0.69, "3 S at 2.48 Å": 0.76}, "bader_charges_from_the_first_layer_up_e": [0.7], "Hirshfeld_moments_from_the_first_layer_up_muB": [0.0], "top_layer's_d_band_centre_within_-10_to_8_eV_of_the_Fermi_level_eV": 0.41, "work_function_eV": 4.43, "atoms_ang": ["S 1.586 0.916 1.983", "Mo 0.000 0.000 3.518", "S 1.586 0.916 5.200", "Nb 4.759 2.747 6.716"]}, "with 2 layers": {"neighbours_beneath_from_the_first_layer_up": ["1 S at 2.50 Å and 2 S at 2.53 Å, and straight above Mo at a depth of 3.38 Å", "2 Nb at 2.66 Å"], "bader_charges_from_the_first_layer_up_e": [0.6, -0.03], "Hirshfeld_moments_from_the_first_layer_up_muB": [-0.01, 0.49], "top_layer's_d_band_centre_within_-10_to_8_eV_of_the_Fermi_level_eV": 0.85, "work_function_eV": 4.21, "atoms_ang": ["S 1.576 0.910 1.961", "Mo -0.011 -0.007 3.500", "S 1.583 0.914 5.154", "Nb 4.779 2.759 6.885", "Nb 7.143 4.124 9.014"]}, "with 3 layers": {"neighbours_beneath_from_the_first_layer_up": ["1 S at 2.46 Å and 2 S at 2.47 Å, and straight above Mo at a depth of 3.32 Å", "2 Nb at 2.76 Å", "2 Nb at 2.60 Å, and straight above Nb at a depth of 4.32 Å"], "bader_charges_from_the_first_layer_up_e": [0.61, 0.09, -0.08], "Hirshfeld_moments_from_the_first_layer_up_muB": [-0.01, -0.02, 0.32], "top_layer's_d_band_centre_within_-10_to_8_eV_of_the_Fermi_level_eV": 0.96, "work_function_eV": 4.34, "atoms_ang": ["S 1.481 0.855 1.970", "Mo -0.108 -0.062 3.508", "S 1.473 0.850 5.171", "Nb 4.650 2.685 6.827", "Nb 6.978 4.029 9.086", "Nb 9.324 5.383 11.144"]}}, "notes_on_the_results": {"doubts": ["The program questioned the state or energy of the free atom in PBEsol (fractionally_occupied_shell) and the free atom in rev-vdW-DF2 (fractionally_occupied_shell)."]}, "run_times": ["r²SCAN+rVV10 scan of a sheet's lattice constant in the DFT code (3 atoms): 13 s on 8 vCPUs (AMD EPYC).", "r²SCAN+rVV10 relaxation of a clean slab (3 atoms): 16 s on 16 vCPUs (AMD EPYC).", "r²SCAN+rVV10 relaxation of whole layers, with the search for lower states, in the DFT code, 39 runs (4 to 6 atoms): 27 to 633 s each on 8 vCPUs (AMD EPYC, Intel Xeon).", "r²SCAN+rVV10 relaxation of whole layers from a shifted start, with no symmetry, in the DFT code, 3 runs (4 to 6 atoms): 20 to 60 s each on 8 vCPUs (AMD EPYC).", "PBEsol scan of a sheet's lattice constant in the DFT code (3 atoms): 12 s on 8 vCPUs (AMD EPYC).", "PBEsol relaxation of a clean slab (3 atoms): 4 s on 16 vCPUs (AMD EPYC).", "PBEsol relaxation of whole layers, with the search for lower states, in the DFT code, 3 runs (4 to 6 atoms): 18 to 49 s each on 8 vCPUs (AMD EPYC).", "PBEsol relaxation of whole layers from a shifted start, with no symmetry, in the DFT code, 3 runs (4 to 6 atoms): 13 to 18 s each on 8 vCPUs (AMD EPYC).", "rev-vdW-DF2 scan of a sheet's lattice constant in the DFT code (3 atoms): 16 s on 8 vCPUs (AMD EPYC).", "rev-vdW-DF2 relaxation of a clean slab (3 atoms): 4 s on 16 vCPUs (AMD EPYC).", "rev-vdW-DF2 relaxation of whole layers, with the search for lower states, in the DFT code, 3 runs (4 to 6 atoms): 25 to 51 s each on 8 vCPUs (AMD EPYC).", "rev-vdW-DF2 relaxation of whole layers from a shifted start, with no symmetry, in the DFT code, 3 runs (4 to 6 atoms): 16 to 26 s each on 8 vCPUs (AMD EPYC).", "r²SCAN+rVV10 single point of a clean slab, with the search for lower states, in the DFT code (3 atoms): 15 s on 16 vCPUs (AMD EPYC).", "r²SCAN+rVV10 states of a free atom in the DFT code (1 atoms): 89 s on 8 vCPUs (AMD EPYC).", "r²SCAN+rVV10 relaxation of a bulk metal in the DFT code (1 atoms): 10 s on 8 vCPUs (AMD EPYC).", "PBEsol single point of a clean slab, with the search for lower states, in the DFT code (3 atoms): 12 s on 16 vCPUs (AMD EPYC).", "PBEsol states of a free atom in the DFT code (1 atoms): 28 s on 8 vCPUs (AMD EPYC).", "PBEsol relaxation of a bulk metal in the DFT code (1 atoms): 8 s on 8 vCPUs (AMD EPYC).", "rev-vdW-DF2 single point of a clean slab, with the search for lower states, in the DFT code (3 atoms): 10 s on 16 vCPUs (AMD EPYC).", "rev-vdW-DF2 states of a free atom in the DFT code (1 atoms): 267 s on 8 vCPUs (AMD EPYC).", "rev-vdW-DF2 relaxation of a bulk metal in the DFT code (1 atoms): 9 s on 8 vCPUs (AMD EPYC)."]}